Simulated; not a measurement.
{"property": "wetting of a surface by a metal: the energies of its first pseudomorphic layers", "metal": "Rh", "substrate": "Pd(110)", "series": ["Whole layers on Pd(110), by the metal", "Whole layers of Rh, by the substrate"], "slab": "The slab was cut from the bulk crystal, and its lowest 3 atoms are held. Its cell has 11 atoms.", "method": "Plane-wave PAW DFT, with a dipole correction, a 17×12 k-mesh shifted off Γ and 0.15 eV of Gaussian smearing, from which the energies are extrapolated to none. r²SCAN+rVV10 (cutoff 450 eV) chose the structures. PBEsol (420 eV), rev-vdW-DF2 (420 eV) and RPBE (420 eV) relaxed those again wherever they give a value, with no wider search. Each of these has its own lattice constant. In the DFT code each final energy had a search for lower electronic states with collinear spins, which doesn't try every magnetic order. There is no spin–orbit, zero-point or thermal term, and no vibrations were calculated. The free atom is in each method's lowest state, which needn't be the real atom's.", "search": "Each layer has one atom in the face's smallest cell. It was relaxed from each deep hollow of the best stack so far. The stacks of two and three were also built whole on the clean slab, with each layer in either of its two deepest places, and relaxed. Each method then relaxed the best again from a shifted start with no symmetry, while the other places may be saddles. The buried layer began as the first, with its atom and the substrate's top one swapped. The face's smallest cell allows nothing with a longer period, such as a slightly denser or looser layer, a dislocation, a ripple, or an alloy or antiferromagnetic order within a layer, any of which could lie lower. The clean face is unreconstructed too, which favours wetting where the real one reconstructs.", "definitions": "A layer's energy is the best stack's with it less the best without it, for each atom, over the unstrained bulk metal. If the first is negative, a whole layer is lower than large islands on this bare surface, so the metal wets it in equilibrium. If it's positive, this pseudomorphic layer alone doesn't wet.", "known_errors": "This method missed our own mark against measurements. In r²SCAN+rVV10 the first layer's sign gave the observed growth in 29 of 35 pairs, and wrongly said 'wets' in 1 and 'does not wet' in 5, while guessing that metals alone are wetted gets 29. Most of the latter misses are cobalt's. Real growth needn't be in equilibrium, and no nitride or carbide was among those pairs. On twelve of their own faces, metals' layers, which should be zero, were within 0.04 eV of it (about 1% of their cohesive energies). The smallest cell can hold a layer that isn't stable. ", "doubts": ["Some of these results are doubtful; see the notes after them."], "layers'_energies_over_the_bulk_metal_eV": {"layer 1": {"r²SCAN+rVV10": 0.53, "PBEsol": 0.67, "rev-vdW-DF2": 0.64, "RPBE": 0.61}, "layer 2": {"r²SCAN+rVV10": 0.08, "PBEsol": 0.0, "rev-vdW-DF2": 0.02, "RPBE": 0.08}, "layer 3": {"r²SCAN+rVV10": 0.14, "PBEsol": 0.03, "rev-vdW-DF2": 0.04, "RPBE": 0.06}}, "agreement_on_the_sign": {"layer 1": "all 4 methods agree", "layer 2": "too close to tell, as a value is within 0.04 eV of zero", "layer 3": "too close to tell, as a value is within 0.04 eV of zero"}, "first_layer's_change_of_the_surface_energy_J_per_m2": {"r²SCAN+rVV10": 0.8, "PBEsol": 1.01, "rev-vdW-DF2": 0.95, "RPBE": 0.87}, "first_layer's_binding_against_free_atoms_eV": {"r²SCAN+rVV10": 5.25, "PBEsol": 6.01, "rev-vdW-DF2": 5.47, "RPBE": 4.38}, "first_layer_buried_under_the_substrate's_top_layer_over_lying_on_it_eV": {"r²SCAN+rVV10": -0.27, "PBEsol": -0.36, "rev-vdW-DF2": -0.33, "RPBE": -0.29}, "free_atom's_unpaired_electrons": {"r²SCAN+rVV10": 3.0, "PBEsol": 3.0, "rev-vdW-DF2": 3.0, "RPBE": 3.0}, "bulk_metal_cohesive_energy_eV": {"r²SCAN+rVV10": 5.79, "PBEsol": 6.68, "rev-vdW-DF2": 6.11, "RPBE": 4.99}, "in_r²SCAN+rVV10": {"surface_cell_ang": [[2.751, 0.0], [0.0, 3.89]], "bulk_metal": "fcc, with a = 3.788 Å", "principal_strains_of_the_layers_percent": {"against its own fcc (110)": [2.7, 2.7]}, "clean_slab": {"work_function_eV": 4.79}, "with 1 layer": {"neighbours_beneath_from_the_first_layer_up": ["1 Pd at 2.62 Å and 4 Pd at 2.65 Å, and straight above Pd at a depth of 2.62 Å"], "bader_charges_from_the_first_layer_up_e": [0.08], "Hirshfeld_moments_from_the_first_layer_up_muB": [1.57], "top_layer's_d_band_centre_within_-10_to_8_eV_of_the_Fermi_level_eV": -1.76, "work_function_eV": 4.54, "atoms_ang": ["Pd 0.000 0.000 2.000", "Pd 1.376 1.945 3.376", "Pd 0.000 0.000 4.751", "Pd 1.376 1.945 6.140", "Pd 0.000 0.000 7.510", "Pd 1.376 1.945 8.890", "Pd 0.000 0.000 10.273", "Pd 1.376 1.945 11.658", "Pd 0.000 0.000 13.028", "Pd 1.376 1.945 14.410", "Pd 0.000 0.000 15.880", "Rh 1.376 1.945 17.029"]}, "with 2 layers": {"neighbours_beneath_from_the_first_layer_up": ["4 Pd at 2.80 Å and 1 Pd at 2.83 Å, and straight above Pd at a depth of 2.83 Å", "1 Pd at 2.58 Å and 4 Rh at 2.63 Å, and straight above Pd at a depth of 2.58 Å"], "bader_charges_from_the_first_layer_up_e": [0.03, 0.02], "Hirshfeld_moments_from_the_first_layer_up_muB": [0.95, 1.29], "top_layer's_d_band_centre_within_-10_to_8_eV_of_the_Fermi_level_eV": -1.76, "work_function_eV": 4.69, "atoms_ang": ["Pd 0.000 0.000 2.000", "Pd 1.376 1.945 3.376", "Pd 0.000 0.000 4.751", "Pd 1.375 1.945 6.140", "Pd -0.001 0.000 7.506", "Pd 1.373 1.945 8.893", "Pd -0.003 0.000 10.266", "Pd 1.372 1.945 11.652", "Pd -0.004 0.000 13.032", "Pd 1.372 1.945 14.408", "Pd -0.004 0.000 15.771", "Rh 1.372 1.945 17.243", "Rh 2.748 3.890 18.353"]}, "with 3 layers": {"neighbours_beneath_from_the_first_layer_up": ["1 Pd at 2.71 Å and 4 Pd at 2.74 Å, and straight above Pd at a depth of 2.71 Å", "1 Pd at 2.75 Å and 4 Rh at 2.77 Å, and straight above Pd at a depth of 2.75 Å", "1 Rh at 2.51 Å and 4 Rh at 2.63 Å, and straight above Rh at a depth of 2.51 Å"], "bader_charges_from_the_first_layer_up_e": [0.07, 0.0, -0.01], "Hirshfeld_moments_from_the_first_layer_up_muB": [0.79, 0.77, 1.02], "top_layer's_d_band_centre_within_-10_to_8_eV_of_the_Fermi_level_eV": -1.87, "work_function_eV": 4.65, "atoms_ang": ["Pd 0.000 0.000 2.000", "Pd 1.376 1.945 3.376", "Pd 0.000 0.000 4.751", "Pd 1.376 1.945 6.142", "Pd 0.000 0.000 7.508", "Pd 1.376 1.945 8.890", "Pd 0.000 0.000 10.273", "Pd 1.376 1.945 11.648", "Pd 0.001 0.000 13.031", "Pd 1.376 1.945 14.420", "Pd 0.001 0.000 15.787", "Rh 1.376 1.945 17.132", "Rh 2.752 3.890 18.536", "Rh 4.127 5.836 19.646"]}, "with the buried layer": {"top_atoms_ang": ["Pd 0.000 0.000 13.018", "Pd 1.376 1.945 14.406", "Rh 0.000 0.000 15.759", "Pd 1.376 1.945 17.047"]}}, "notes_on_the_results": {"doubts": ["The program questioned the state or energy of the stack of 3 in RPBE (unconfirmed_state), the clean slab in r²SCAN+rVV10 (unconfirmed_state) and the clean slab in RPBE (unconfirmed_state).", "The clean slab is magnetic in r²SCAN+rVV10 and RPBE, which may be an artefact, and the energies there include whatever of that magnetism the metal quenches."]}, "run_times": ["r²SCAN+rVV10 relaxation of a bulk metal in the DFT code, 2 runs (1 atoms): 9 s each on 8 vCPUs (AMD EPYC).", "r²SCAN+rVV10 relaxation of a clean slab (11 atoms): 249 s on 16 vCPUs (AMD EPYC).", "r²SCAN+rVV10 relaxation of whole layers, with the search for lower states, in the DFT code, 16 runs (12 to 14 atoms): 319 to 2,083 s each on 8 vCPUs (AMD EPYC, Intel Xeon).", "r²SCAN+rVV10 relaxation of whole layers from a shifted start, with no symmetry, in the DFT code, 4 runs (12 to 14 atoms): 124 to 219 s each on 8 vCPUs (AMD EPYC, Intel Xeon).", "PBEsol relaxation of a bulk metal in the DFT code, 2 runs (1 atoms): 7 to 8 s each on 8 vCPUs (AMD EPYC).", "PBEsol relaxation of a clean slab (11 atoms): 46 s on 16 vCPUs (AMD EPYC).", "PBEsol relaxation of whole layers, with the search for lower states, in the DFT code, 4 runs (12 to 14 atoms): 115 to 195 s each on 8 vCPUs (AMD EPYC).", "PBEsol relaxation of whole layers from a shifted start, with no symmetry, in the DFT code, 4 runs (12 to 14 atoms): 47 to 89 s each on 8 vCPUs (AMD EPYC).", "rev-vdW-DF2 relaxation of a bulk metal in the DFT code, 2 runs (1 atoms): 8 to 9 s each on 8 vCPUs (AMD EPYC).", "rev-vdW-DF2 relaxation of a clean slab (11 atoms): 37 s on 16 vCPUs (AMD EPYC).", "rev-vdW-DF2 relaxation of whole layers, with the search for lower states, in the DFT code, 4 runs (12 to 14 atoms): 121 to 188 s each on 8 vCPUs (AMD EPYC).", "rev-vdW-DF2 relaxation of whole layers from a shifted start, with no symmetry, in the DFT code, 4 runs (12 to 14 atoms): 59 to 101 s each on 8 vCPUs (AMD EPYC).", "RPBE relaxation of a bulk metal in the DFT code, 2 runs (1 atoms): 8 to 12 s each on 8 vCPUs (AMD EPYC).", "RPBE relaxation of a clean slab (11 atoms): 29 s on 16 vCPUs (AMD EPYC).", "RPBE relaxation of whole layers, with the search for lower states, in the DFT code, 4 runs (12 to 14 atoms): 97 to 329 s each on 8 vCPUs (AMD EPYC, Intel Xeon).", "RPBE relaxation of whole layers from a shifted start, with no symmetry, in the DFT code, 4 runs (12 to 14 atoms): 101 to 186 s each on 8 vCPUs (AMD EPYC).", "r²SCAN+rVV10 single point of a clean slab, with the search for lower states, in the DFT code (11 atoms): 215 s on 16 vCPUs (AMD EPYC).", "r²SCAN+rVV10 states of a free atom in the DFT code (1 atoms): 35 s on 8 vCPUs (AMD EPYC).", "PBEsol single point of a clean slab, with the search for lower states, in the DFT code (11 atoms): 67 s on 16 vCPUs (AMD EPYC).", "PBEsol states of a free atom in the DFT code (1 atoms): 15 s on 8 vCPUs (AMD EPYC).", "rev-vdW-DF2 single point of a clean slab, with the search for lower states, in the DFT code (11 atoms): 74 s on 16 vCPUs (AMD EPYC).", "rev-vdW-DF2 states of a free atom in the DFT code (1 atoms): 26 s on 8 vCPUs (AMD EPYC).", "RPBE single point of a clean slab, with the search for lower states, in the DFT code (11 atoms): 130 s on 16 vCPUs (AMD EPYC).", "RPBE states of a free atom in the DFT code (1 atoms): 13 s on 8 vCPUs (AMD EPYC)."]}